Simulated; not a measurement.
{"formula": "La4N3S", "space_group": "R-3m", "property": "plasma frequency and Fermi velocity", "method": {"name": "r²SCAN", "program": "The DFT code and BoltzTraP2 26.3.1", "known_error": "In our tests on 28 metals, its plasma frequencies missed the measured ones by 13% in the median and were mostly too high, most of all in the magnets Fe and FeSn, at 1.7 and 2.6 times the measured."}, "notes": ["BoltzTraP2 interpolated the bands from 338 irreducible k-points. The sums over the Fermi surface are at 300 K, without spin–orbit coupling. The plasma frequency is Drude's, unscreened. All electrons are taken to have one mean free path λ, which isn't calculated. Correlations that make electrons heavier are left out."], "values": {"plasma_frequency_eV": 2.86, "rms_fermi_velocity_1e5_m_per_s": 5.77, "resistivity_times_mean_free_path_1e-16_ohm_m2": 36.2, "lowest_plasma_frequency_eV": 0.97, "highest_plasma_frequency_eV": 3.43, "resistivity_times_mean_free_path_along_best_axis_1e-16_ohm_m2": 25.6, "resistivity_times_mean_free_path_along_worst_axis_1e-16_ohm_m2": 209}, "structure": {"cell": {"a": 3.811, "c": 38.597}, "sites": [["La", "6c", 0, 0, 0.1146], ["La", "6c", 0, 0, 0.3711], ["N", "3a", 0, 0, 0], ["N", "6c", 0, 0, 0.2515], ["S", "3b", 0, 0, 0.5]], "relaxed_in": "r²SCAN", "starting_structure": "a guess, made by putting other elements into another crystal's structure, and relaxing or resizing it with learned potentials"}, "ground_state": {"method": "r²SCAN", "program": "dft", "energy_above_hull_meV_per_atom": 0, "magnetic_order": "none"}, "notes_on_the_results": {"notes": ["The plasma frequency is 3.43 eV in the ab plane and 0.97 along c, with a root mean square of 2.86. On their own k-mesh, these sums have 0.19 states per eV and atom at the Fermi level.", "The resistivity times λ is 25.6 × 10⁻¹⁶ Ω m² in the ab plane and 209 along c, with a harmonic mean of 36.2."]}, "run_times": {"this_property": ["r²SCAN single point with band energies (8 atoms, 289 k-points, bands at 49 k-points): 21 s on 4 vCPUs (AMD EPYC).", "r²SCAN single point with band energies, 4 runs (8 atoms, 289 k-points): from 7 s (bands at 160 k-points) to 18 s (bands at 338 k-points) on 16 vCPUs (AMD EPYC), summing to 54 s.", "BoltzTraP2, band interpolation and Boltzmann transport, 3 runs (8 atoms, 2 bands): from 3 s (49 irreducible k-points) to 4 s (338 irreducible k-points) on 4 vCPUs (Intel Xeon), summing to 11 s.", "Together these used 17 vCPU-minutes."]}}